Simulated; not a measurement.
{"material": "P-3m1 Pr₂O₂Se(0001) on P-3m1 MgO₂H₂(0001)", "family": "junctions of semiconductors and insulators", "design": {"substrate": "MgO2H2", "film": "Pr2O2Se", "fit": 1}, "method": "One abrupt interface between two stoichiometric slabs in vacuum, at 0 K, with the film strained to the substrate. Indices are on the axes of each space group's standard setting. Each crystal was relaxed beforehand in r²SCAN+rVV10 in VASP. The learned potential PET-MAD ranked its faces and endings, and with D3 chose the arrangement, and but for magnetic metals and some other magnets set the film's thinning and inner displacements and each slab's far face, which DFT holds as they are. r²SCAN+rVV10 in our DFT code (PAW, 480 eV, dipole correction) relaxed up to 6 Å on each side of the interface, and the same atoms of each slab alone, for up to three pairs of endings. The values are those of the pair with the highest work of separation less the cost of its two cuts, which is the potential's less what the bare slabs gain in DFT. Band edges are those of the unstrained bulk crystals in HSE06, plus any spin–orbit shift from r²SCAN in VASP, lined up by the atoms' potentials in each slab's middle, and followed to the interface along any field there.", "check_against_measurements": {"summary": "The valence offsets were compared with published measurements on 103 pairs, whatever face was measured, and the conduction offsets on 40, many of them derived from measured gaps. They were 0.91 and 0.93 eV off (root mean square). Half of the valence offsets were within 0.38 eV, but 19 missed by over 1 eV, and the worst by 3.9 eV. Sorted afterwards, those with a face that is said to be made neutral by a partly filled plane, or with a warning of a field, did no better than predicting no change, and those with a gap of over 6 eV were about 1.2 eV off. The work and the dipole are unchecked. About a fifth of the library was added after this comparison: most of its magnets, ordered alloys and semimetals, every crystal of over 24 atoms, and those with Pr, Nd or a noble gas.", "properties": {"valence offset": {"bar": "missed, with a mean error in a change of 0.92 eV, against a bar of 0.35 and 1.76 for predicting no change", "least_change_taken_as_resolved": "0.95 eV"}, "conduction offset": {"bar": "missed, with a mean error in a change of 0.70 eV, against a bar of 0.35 and 1.42 for predicting no change", "least_change_taken_as_resolved": "0.95 eV"}}}, "warnings": ["The 4f electrons of Pr are held in the core, as for a trivalent atom, by pslibrary's PAW files with an added f projector that was set by agreement with VASP.", "In real Pr₂O₂Se, 4f levels can lie inside this gap, which may then be narrower, and neither code has them.", "Nothing tests how far the two crystals would react in time, or whether this interface could be grown. Other faces, endings or oxygen contents can give very different values."], "substrate": {"formula": "MgO2H2", "space_group": "P-3m1", "lattice_lengths_A": [3.12, 3.12, 4.574], "face": "(0001)", "cells_in_the_ending": 1, "outer_planes_before_relaxing": "H, O at 1.0 Å, Mg at 2.0 Å", "on_the_relaxed_bare_face": "each element's outermost atom lies at a depth of 0.0 Å for H, 1.0 Å for O and 2.0 Å for Mg", "hse06_gap_eV": 6.54, "r2scan_rvv10_gap_without_spin_orbit_coupling_eV": 5.34, "spin_orbit_coupling_included": false, "bare_ionisation_energy_eV": 5.52, "bare_electron_affinity_eV": -1.03}, "film": {"formula": "Pr2O2Se", "space_group": "P-3m1", "lattice_lengths_A": [4.028, 4.028, 7.082], "face": "(0001)", "cells_in_the_ending": 1, "outer_planes_before_relaxing": "O, Pr at 0.6 Å, Se at 2.7 Å", "on_the_relaxed_bare_face": "each element's outermost atom lies at a depth of 0.0 Å for O, 0.5 Å for Pr and 2.6 Å for Se", "note": "The lattice lengths are the unstrained crystal's, and the bare levels the strained film's.", "hse06_gap_eV": 3.0, "r2scan_rvv10_gap_without_spin_orbit_coupling_eV": 2.47, "spin_orbit_coupling_included": true, "bare_ionisation_energy_eV": 4.81, "bare_electron_affinity_eV": 1.8}, "fit": "4 cells of Pr₂O₂Se(0001) on 7 of MgO₂H₂(0001), with [2-1-10] along [5-4-10], in 59.0 Å² and 200 atoms; the film is strained by +2.5% and +2.5% in the plane and −2.1% along its normal", "values": {"valence_offset_eV": 2.4, "conduction_offset_eV": -1.15, "work_of_separation_J_per_m2": 0.77, "shortest_distance_across_A": 1.56, "interface_dipole_eV": 1.68, "alignment": "straddling (type I), with the lower conduction edge in Pr₂O₂Se and the higher valence edge in Pr₂O₂Se"}, "standard_errors": {}, "definitions": {"valence_offset_eV": "The film's valence edge less the substrate's.", "conduction_offset_eV": "The film's conduction edge less the substrate's.", "work_of_separation_J_per_m2": "The energy to part the interface into two relaxed slabs, with the film still strained.", "shortest_distance_across_A": "The shortest distance between an atom of the substrate and one of the film.", "interface_dipole_eV": "How far joining raises the film's levels against the substrate's, from where a common vacuum level puts them."}, "search": ["the learned potential PET-MAD, with D3's dispersion, relaxed 32 placings, and has a work of separation of 0.73 J/m² for this one", "MgO₂H₂ ends, before relaxing and in one cell of its face, in H, O at 1.0 Å, Mg at 2.0 Å", "Pr₂O₂Se ends, before relaxing and in one cell of its face, in O, Pr at 0.6 Å, Se at 2.7 Å", "the potential has no spin, and was given La in place of Pr"], "other_endings": [], "bonding": "shortest distance across 1.56 Å (O–H, the film's atom first); contacts within 1.17 times their covalent radii and 0.7 Å of both atoms' shortest: Pr–O 5.1 per nm² at 2.73 Å", "structure": {"cell_A": [[-1.56, 8.105, 0.0], [-6.239, -5.404, 0.0], [0.0, 0.0, 51.84]], "symbols": "H O Mg O H H O Mg O H H O Mg O H H O Mg O H H O Mg O H H O Mg O H H O Mg O H H O Mg O H H O Mg O H H O Mg O H H O Mg O H H O Mg O H H O Mg O H H O Mg O H H O Mg O H H O Mg O H H O Mg O H H O Mg O H H O Mg O H H O Mg O H H O Mg O H H O Mg O H H O Mg O H H O Mg O H H O Mg O H H O Mg O H H O Mg O H H O Mg O H O Pr Se Pr O O Pr Se Pr O O Pr Se Pr O O Pr Se Pr O O Pr Se Pr O O Pr Se Pr O O Pr Se Pr O O Pr Se Pr O O Pr Se Pr O O Pr Se Pr O O Pr Se Pr O O Pr Se Pr O", "substrate_atoms": 140, "positions_from_the_learned_potential_A": [[-3.11, -1.81, 6.8], [-3.11, -1.81, 7.76], [-4.68, -2.71, 8.78], [-4.67, -0.91, 9.83], [-4.68, -0.9, 10.79], [-3.12, -1.8, 11.41], [-3.12, -1.8, 12.37], [-4.68, -2.7, 13.41], [-4.68, -0.9, 14.45], [-4.68, -0.9, 15.41], [-3.12, -1.8, 15.98], [-3.12, -1.8, 16.94], [-4.68, -2.7, 17.98], [-4.68, -0.9, 19.02], [-4.72, -0.94, 19.98], [-3.09, -1.68, 20.65], [-3.11, -1.77, 21.61], [-4.71, -2.71, 22.58], [-4.68, -0.89, 23.79], [-4.25, -1.44, 24.48], [-4.67, 0.89, 6.8], [-4.67, 0.9, 7.76], [-6.23, -0.0, 8.78], [-6.23, 1.8, 9.83], [-6.24, 1.8, 10.79], [-4.68, 0.9, 11.41], [-4.68, 0.9, 12.37], [-6.24, 0.0, 13.41], [-6.24, 1.8, 14.45], [-6.24, 1.8, 15.41], [-4.68, 0.9, 15.98], [-4.68, 0.9, 16.94], [-6.24, 0.0, 17.98], [-6.24, 1.8, 19.02], [-6.18, 1.79, 19.98], [-4.6, 0.81, 20.65], [-4.66, 0.88, 21.61], [-6.25, -0.01, 22.61], [-6.21, 1.81, 23.63], [-5.77, 1.71, 24.5], [-1.55, 0.89, 6.8], [-1.55, 0.9, 7.76], [-3.12, -0.0, 8.78], [-3.11, 1.8, 9.83], [-3.12, 1.8, 10.79], [-1.56, 0.9, 11.41], [-1.56, 0.9, 12.37], [-3.12, 0.0, 13.41], [-3.12, 1.8, 14.45], [-3.12, 1.8, 15.41], [-1.56, 0.9, 15.98], [-1.56, 0.9, 16.94], [-3.12, 0.0, 17.98], [-3.12, 1.8, 19.02], [-3.15, 1.85, 19.98], [-1.69, 0.88, 20.66], [-1.59, 0.9, 21.61], [-3.12, 0.0, 22.7], [-3.11, 1.81, 23.78], [-3.81, 1.71, 24.48], [-3.11, 3.59, 6.8], [-3.11, 3.6, 7.76], [-4.68, 2.7, 8.78], [-4.67, 4.5, 9.83], [-4.68, 4.5, 10.79], [-3.12, 3.6, 11.41], [-3.12, 3.6, 12.37], [-4.68, 2.7, 13.41], [-4.68, 4.5, 14.45], [-4.68, 4.5, 15.41], [-3.12, 3.6, 15.98], [-3.12, 3.6, 16.94], [-4.68, 2.7, 17.98], [-4.68, 4.5, 19.02], [-4.7, 4.57, 19.98], [-3.17, 3.62, 20.59], [-3.13, 3.59, 21.55], [-4.68, 2.74, 22.58], [-4.7, 4.53, 23.63], [-4.83, 4.96, 24.5], [-6.23, 3.59, 6.8], [-6.23, 3.6, 7.76], [-7.79, 2.7, 8.78], [-6.23, -3.61, 9.83], [-6.24, -3.61, 10.79], [-6.24, 3.6, 11.41], [-6.24, 3.6, 12.37], [0.0, 0.0, 13.41], [-6.24, -3.6, 14.45], [-6.24, -3.6, 15.41], [-6.24, 3.6, 15.98], [-6.24, 3.6, 16.94], [0.0, 0.0, 17.98], [-6.24, -3.6, 19.02], [-6.29, -3.65, 19.98], [-6.24, 3.61, 20.58], [-6.24, 3.61, 21.54], [-7.77, 2.69, 22.58], [-6.25, -3.62, 23.64], [-0.32, 1.45, 24.5], [-6.23, -1.81, 6.8], [-6.23, -1.81, 7.76], [-1.56, 2.7, 8.78], [-1.55, 4.5, 9.83], [-1.56, 4.5, 10.79], [-6.24, -1.8, 11.41], [-6.24, -1.8, 12.37], [-1.56, 2.7, 13.41], [-1.56, 4.5, 14.45], [-1.56, 4.5, 15.41], [-6.24, -1.8, 15.98], [-6.24, -1.8, 16.94], [-1.56, 2.7, 17.98], [-1.56, 4.5, 19.02], [-1.56, 4.51, 19.98], [-6.23, -1.84, 20.59], [-6.22, -1.8, 21.55], [-1.57, 2.72, 22.61], [-1.56, 4.51, 23.54], [-1.56, 4.51, 24.52], [-1.55, 6.29, 6.8], [-1.55, 6.3, 7.76], [-3.12, 5.4, 8.78], [-1.55, -0.91, 9.83], [-1.56, -0.9, 10.79], [-1.56, 6.3, 11.41], [-1.56, 6.3, 12.37], [-3.12, 5.4, 13.41], [-1.56, -0.9, 14.45], [-1.56, -0.9, 15.41], [-1.56, 6.3, 15.98], [-1.56, 6.3, 16.94], [-3.12, 5.4, 17.98], [-1.56, -0.9, 19.02], [-1.51, -0.9, 19.98], [-1.53, 6.35, 20.59], [-1.56, 6.33, 21.55], [-3.11, 5.41, 22.61], [-1.56, -0.9, 23.78], [-1.3, -0.25, 24.48], [-5.46, -0.44, 45.04], [-3.9, -2.24, 44.51], [-6.24, -2.69, 42.45], [-5.46, -0.44, 40.4], [-3.9, -2.24, 39.8], [-5.46, -0.44, 38.05], [-3.9, -2.24, 37.46], [-6.24, -2.69, 35.46], [-5.46, -0.44, 33.46], [-3.9, -2.24, 32.87], [-5.46, -0.44, 31.12], [-3.9, -2.25, 30.5], [-6.22, -2.71, 28.47], [-5.47, -0.45, 26.45], [-3.83, -2.28, 25.92], [-6.24, 3.61, 45.04], [-4.68, 1.81, 44.51], [-7.02, 1.36, 42.45], [-6.24, 3.61, 40.4], [-4.68, 1.81, 39.8], [-6.24, 3.61, 38.05], [-4.68, 1.81, 37.46], [-7.02, 1.36, 35.46], [-6.24, 3.61, 33.46], [-4.68, 1.81, 32.87], [-6.24, 3.61, 31.12], [-4.68, 1.81, 30.5], [-7.02, 1.38, 28.46], [-6.24, 3.61, 26.37], [-4.74, 1.77, 25.92], [-2.34, 2.26, 45.04], [-0.78, 0.46, 44.51], [-3.12, 0.01, 42.45], [-2.34, 2.26, 40.4], [-0.78, 0.46, 39.8], [-2.34, 2.26, 38.05], [-0.78, 0.46, 37.46], [-3.12, 0.01, 35.46], [-2.34, 2.26, 33.46], [-0.78, 0.46, 32.87], [-2.34, 2.26, 31.12], [-0.78, 0.46, 30.5], [-3.12, 0.01, 28.45], [-2.34, 2.27, 26.45], [-0.78, 0.53, 25.93], [-3.12, 6.31, 45.04], [-1.56, 4.51, 44.51], [-3.9, 4.06, 42.45], [-3.12, 6.31, 40.4], [-1.56, 4.51, 39.8], [-3.12, 6.31, 38.05], [-1.56, 4.51, 37.46], [-3.9, 4.06, 35.46], [-3.12, 6.31, 33.46], [-1.56, 4.51, 32.87], [-3.12, 6.31, 31.12], [-1.56, 4.51, 30.49], [-3.92, 4.05, 28.46], [-3.11, 6.31, 26.45], [-1.56, 4.51, 26.11]], "relaxed_positions_A": [[-3.11, -1.81, 6.8], [-3.11, -1.81, 7.76], [-4.68, -2.71, 8.78], [-4.67, -0.91, 9.83], [-4.68, -0.9, 10.79], [-3.12, -1.8, 11.41], [-3.12, -1.8, 12.37], [-4.68, -2.7, 13.41], [-4.68, -0.9, 14.45], [-4.68, -0.9, 15.41], [-3.12, -1.8, 15.98], [-3.12, -1.8, 16.94], [-4.68, -2.7, 17.98], [-4.68, -0.9, 19.02], [-4.73, -0.94, 19.98], [-3.09, -1.65, 20.67], [-3.11, -1.76, 21.62], [-4.7, -2.72, 22.57], [-4.69, -0.87, 23.83], [-4.26, -1.47, 24.49], [-4.67, 0.89, 6.8], [-4.67, 0.9, 7.76], [-6.23, -0.0, 8.78], [-6.23, 1.8, 9.83], [-6.24, 1.8, 10.79], [-4.68, 0.9, 11.41], [-4.68, 0.9, 12.37], [-6.24, 0.0, 13.41], [-6.24, 1.8, 14.45], [-6.24, 1.8, 15.41], [-4.68, 0.9, 15.98], [-4.68, 0.9, 16.94], [-6.24, 0.0, 17.98], [-6.24, 1.8, 19.02], [-6.16, 1.78, 19.98], [-4.56, 0.8, 20.67], [-4.65, 0.88, 21.62], [-6.25, -0.01, 22.6], [-6.22, 1.81, 23.63], [-5.79, 1.74, 24.51], [-1.55, 0.89, 6.8], [-1.55, 0.9, 7.76], [-3.12, -0.0, 8.78], [-3.11, 1.8, 9.83], [-3.12, 1.8, 10.79], [-1.56, 0.9, 11.41], [-1.56, 0.9, 12.37], [-3.12, 0.0, 13.41], [-3.12, 1.8, 14.45], [-3.12, 1.8, 15.41], [-1.56, 0.9, 15.98], [-1.56, 0.9, 16.94], [-3.12, 0.0, 17.98], [-3.12, 1.8, 19.02], [-3.13, 1.86, 19.98], [-1.7, 0.85, 20.67], [-1.59, 0.89, 21.62], [-3.12, 0.0, 22.73], [-3.09, 1.81, 23.83], [-3.82, 1.73, 24.49], [-3.11, 3.59, 6.8], [-3.11, 3.6, 7.76], [-4.68, 2.7, 8.78], [-4.67, 4.5, 9.83], [-4.68, 4.5, 10.79], [-3.12, 3.6, 11.41], [-3.12, 3.6, 12.37], [-4.68, 2.7, 13.41], [-4.68, 4.5, 14.45], [-4.68, 4.5, 15.41], [-3.12, 3.6, 15.98], [-3.12, 3.6, 16.94], [-4.68, 2.7, 17.98], [-4.68, 4.5, 19.02], [-4.7, 4.58, 19.98], [-3.17, 3.62, 20.58], [-3.14, 3.59, 21.54], [-4.68, 2.74, 22.57], [-4.69, 4.52, 23.63], [-4.84, 4.93, 24.51], [-6.23, 3.59, 6.8], [-6.23, 3.6, 7.76], [-7.79, 2.7, 8.78], [-6.23, -3.61, 9.83], [-6.24, -3.61, 10.79], [-6.24, 3.6, 11.41], [-6.24, 3.6, 12.37], [0.0, 0.0, 13.41], [-6.24, -3.6, 14.45], [-6.24, -3.6, 15.41], [-6.24, 3.6, 15.98], [-6.24, 3.6, 16.94], [0.0, 0.0, 17.98], [-6.24, -3.6, 19.02], [-6.29, -3.66, 19.98], [-6.24, 3.61, 20.56], [-6.24, 3.61, 21.52], [-7.77, 2.69, 22.57], [-6.24, -3.61, 23.63], [-0.28, 1.45, 24.51], [-6.23, -1.81, 6.8], [-6.23, -1.81, 7.76], [-1.56, 2.7, 8.78], [-1.55, 4.5, 9.83], [-1.56, 4.5, 10.79], [-6.24, -1.8, 11.41], [-6.24, -1.8, 12.37], [-1.56, 2.7, 13.41], [-1.56, 4.5, 14.45], [-1.56, 4.5, 15.41], [-6.24, -1.8, 15.98], [-6.24, -1.8, 16.94], [-1.56, 2.7, 17.98], [-1.56, 4.5, 19.02], [-1.56, 4.51, 19.98], [-6.22, -1.86, 20.58], [-6.21, -1.81, 21.54], [-1.56, 2.72, 22.6], [-1.56, 4.51, 23.51], [-1.56, 4.51, 24.5], [-1.55, 6.29, 6.8], [-1.55, 6.3, 7.76], [-3.12, 5.4, 8.78], [-1.55, -0.91, 9.83], [-1.56, -0.9, 10.79], [-1.56, 6.3, 11.41], [-1.56, 6.3, 12.37], [-3.12, 5.4, 13.41], [-1.56, -0.9, 14.45], [-1.56, -0.9, 15.41], [-1.56, 6.3, 15.98], [-1.56, 6.3, 16.94], [-3.12, 5.4, 17.98], [-1.56, -0.9, 19.02], [-1.5, -0.92, 19.98], [-1.52, 6.35, 20.58], [-1.56, 6.33, 21.54], [-3.1, 5.4, 22.6], [-1.57, -0.92, 23.83], [-1.27, -0.25, 24.49], [-5.46, -0.45, 44.96], [-3.9, -2.25, 44.43], [-6.24, -2.69, 42.37], [-5.46, -0.45, 40.31], [-3.9, -2.25, 39.72], [-5.46, -0.44, 37.97], [-3.9, -2.25, 37.37], [-6.24, -2.7, 35.38], [-5.46, -0.45, 33.38], [-3.9, -2.25, 32.78], [-5.46, -0.44, 31.03], [-3.9, -2.25, 30.44], [-6.23, -2.7, 28.44], [-5.46, -0.46, 26.41], [-3.85, -2.3, 25.92], [-6.24, 3.61, 44.96], [-4.68, 1.81, 44.43], [-7.02, 1.36, 42.37], [-6.24, 3.61, 40.31], [-4.68, 1.81, 39.72], [-6.24, 3.61, 37.97], [-4.68, 1.81, 37.37], [-7.02, 1.36, 35.38], [-6.24, 3.61, 33.38], [-4.68, 1.81, 32.78], [-6.24, 3.61, 31.03], [-4.68, 1.81, 30.44], [-7.02, 1.37, 28.44], [-6.24, 3.61, 26.45], [-4.75, 1.79, 25.92], [-2.34, 2.26, 44.96], [-0.78, 0.46, 44.43], [-3.12, 0.01, 42.37], [-2.34, 2.26, 40.31], [-0.78, 0.45, 39.72], [-2.34, 2.26, 37.97], [-0.78, 0.46, 37.37], [-3.12, 0.0, 35.38], [-2.34, 2.26, 33.38], [-0.78, 0.45, 32.78], [-2.34, 2.26, 31.03], [-0.78, 0.45, 30.44], [-3.12, 0.0, 28.41], [-2.35, 2.27, 26.41], [-0.76, 0.53, 25.92], [-3.12, 6.31, 44.96], [-1.56, 4.51, 44.43], [-3.9, 4.06, 42.37], [-3.12, 6.31, 40.31], [-1.56, 4.51, 39.72], [-3.12, 6.31, 37.97], [-1.56, 4.51, 37.37], [-3.9, 4.06, 35.38], [-3.12, 6.31, 33.38], [-1.56, 4.51, 32.78], [-3.12, 6.31, 31.03], [-1.56, 4.51, 30.43], [-3.91, 4.05, 28.44], [-3.1, 6.31, 26.41], [-1.56, 4.51, 26.07]], "largest_force_eV_per_A": 0.016}, "run_times": ["structure search with the learned potential PET-MAD and D3 (200 atoms): 662 s on 16 vCPUs (AMD EPYC).", "r²SCAN+rVV10 potentials and edges of a bulk crystal in our DFT code, 2 runs (5 atoms): 3 to 7 s each on 16 vCPUs (AMD EPYC).", "HSE06 band edges of a bulk crystal in our DFT code (5 atoms): 7 s on 16 vCPUs (AMD EPYC).", "HSE06 band edges of a bulk crystal in our DFT code (5 atoms): 22 s on 16 vCPUs (AMD EPYC).", "r²SCAN+rVV10 relaxation of a slab in our DFT code, 3 runs (60 to 200 atoms): 28 to 211 s each on 16 vCPUs (AMD EPYC, Intel Xeon).", "r²SCAN+rVV10 single point of a slab in our DFT code, 3 runs (60 to 200 atoms): 32 to 285 s each on 16 vCPUs (AMD EPYC, Intel Xeon)."]}